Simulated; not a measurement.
{"material": "amorphous Si₈₈Al₁₂ oxide", "family": "silicate, aluminate and oxynitride glasses", "design": {"Al": 12, "Mg": 0, "Sr": 0, "La": 0, "Y": 0, "Sc": 0, "Ta": 0, "Ti": 0, "nitrogen": 0}, "nominal_atomic_percent": {"Si": 29.93, "Al": 4.08, "O": 65.99}, "method": "One small cell of this glass, which a learned potential quenched from the melt. r²SCAN in the DFT code relaxed the atoms without spin, in a cell whose volume the potential had set, and HSE06 was run on the result. A gap lies between a cell's highest filled and lowest empty levels at Γ, so tail and defect states count. The formation energy is from the elements' crystals and O₂ and N₂ molecules, with no correction. The quench is many orders of magnitude faster than any real melt's, and the glass has no hydrogen or pores, so a deposited film may be denser or lighter. This composition may crystallise or unmix when it is really melted.", "check_against_measurements": "None of these values has been checked against measurements.", "atoms_in_the_cell": {"Al": 4, "O": 54, "Si": 24}, "shows_crystalline_order": false, "formation_energy_ev_per_atom": -2.902, "r2scan_gap_ev": 3.663, "hse06_gap_ev": 4.78, "relaxation": {"converged": true, "steps": 8, "energy_change_ev": -0.113, "largest_force_left_ev_per_angstrom": 0.031}, "structure_from_the_learned_potential": {"cubic_cell_side_angstrom": 10.689, "positions_angstrom": {"Al": [[2.75, 7.582, 2.525], [0.307, 5.871, 1.363], [8.822, 3.962, 2.774], [10.551, 8.027, 3.472]], "O": [[2.402, 2.201, 5.278], [6.019, 8.772, 8.122], [2.578, 6.575, 9.192], [3.832, 7.24, 1.019], [9.832, 6.492, 0.216], [1.248, 8.589, 9.905], [8.445, 2.2, 10.285], [4.144, 1.649, 9.844], [1.03, 7.236, 2.378], [3.119, 4.595, 5.941], [3.797, 0.961, 1.753], [1.695, 0.669, 3.398], [9.009, 0.966, 7.886], [9.938, 3.395, 4.375], [8.308, 0.165, 1.381], [1.875, 10.285, 5.927], [5.942, 5.828, 1.443], [7.856, 2.751, 2.043], [9.259, 6.92, 3.489], [5.537, 9.21, 5.487], [9.01, 1.015, 3.642], [3.31, 6.507, 3.848], [1.618, 10.613, 0.879], [6.191, 1.195, 0.607], [10.293, 9.496, 7.361], [0.039, 1.215, 5.522], [6.259, 8.148, 0.059], [6.714, 0.394, 6.881], [10.613, 6.643, 8.493], [10.233, 4.521, 2.045], [3.032, 9.251, 2.686], [1.928, 5.437, 0.771], [10.006, 9.461, 2.743], [0.98, 5.403, 4.603], [7.129, 7.227, 4.941], [0.703, 3.811, 6.591], [1.765, 8.082, 7.31], [7.196, 2.834, 8.098], [8.206, 2.237, 5.811], [9.041, 4.586, 9.083], [2.19, 0.193, 8.981], [2.88, 2.48, 7.767], [7.714, 4.871, 3.75], [8.229, 9.488, 9.212], [7.484, 9.635, 3.704], [7.93, 6.956, 9.053], [4.841, 3.305, 1.2], [10.432, 10.687, 9.765], [5.655, 8.066, 2.825], [9.268, 5.547, 5.748], [4.356, 5.161, 10.201], [0.427, 8.296, 5.076], [6.759, 4.223, 10.241], [4.324, 0.106, 7.544]], "Si": [[9.441, 1.885, 4.871], [0.863, 9.073, 6.387], [10.509, 4.569, 5.427], [7.727, 1.607, 0.942], [8.293, 6.155, 4.492], [2.267, 3.246, 6.493], [1.309, 7.466, 8.73], [9.334, 6.171, 9.425], [3.106, 6.063, 10.612], [2.542, 5.554, 4.812], [9.479, 10.282, 8.547], [8.698, 10.333, 2.854], [1.229, 10.203, 10.081], [5.605, 9.912, 6.998], [5.551, 7.399, 1.338], [7.714, 1.595, 7.202], [6.425, 8.533, 4.246], [2.553, 10.686, 2.19], [7.912, 3.471, 9.424], [5.52, 4.583, 0.476], [7.09, 8.332, 9.296], [4.698, 1.756, 0.682], [1.534, 0.86, 4.976], [3.43, 1.095, 8.497]]}}, "structure_relaxed_by_dft": {"cubic_cell_side_angstrom": 10.689, "positions_angstrom": {"Al": [[2.726, 7.569, 2.518], [0.276, 5.885, 1.377], [8.758, 3.988, 2.744], [10.526, 8.073, 3.48]], "O": [[2.372, 2.194, 5.272], [6.001, 8.769, 8.128], [2.554, 6.521, 9.181], [3.831, 7.222, 1.032], [9.842, 6.516, 0.197], [1.285, 8.574, 9.872], [8.513, 2.247, 10.315], [4.115, 1.62, 9.84], [0.999, 7.262, 2.392], [3.078, 4.59, 5.957], [3.873, 0.914, 1.752], [1.747, 0.66, 3.377], [9.063, 0.954, 7.912], [9.908, 3.395, 4.378], [8.317, 0.189, 1.377], [1.89, 10.28, 5.919], [5.958, 5.814, 1.439], [7.77, 2.788, 2.022], [9.211, 6.99, 3.468], [5.549, 9.242, 5.483], [8.889, 1.081, 3.646], [3.28, 6.51, 3.885], [1.689, 10.568, 0.866], [6.223, 1.21, 0.504], [10.356, 9.475, 7.415], [0.019, 1.142, 5.444], [6.255, 8.136, 0.058], [6.75, 0.377, 6.931], [10.606, 6.672, 8.463], [10.179, 4.543, 2.04], [3.054, 9.23, 2.711], [1.923, 5.464, 0.815], [10.046, 9.564, 2.809], [0.963, 5.379, 4.592], [7.112, 7.238, 4.968], [0.671, 3.804, 6.591], [1.81, 8.038, 7.274], [7.222, 2.815, 8.14], [8.237, 2.241, 5.869], [9.057, 4.608, 9.088], [2.156, 0.185, 8.938], [2.856, 2.475, 7.765], [7.69, 4.908, 3.746], [8.221, 9.485, 9.203], [7.507, 9.609, 3.684], [7.921, 6.956, 9.044], [4.834, 3.288, 1.18], [10.426, 10.644, 9.832], [5.674, 8.048, 2.822], [9.275, 5.58, 5.722], [4.356, 5.157, 10.205], [0.428, 8.296, 5.085], [6.772, 4.218, 10.256], [4.325, 0.111, 7.533]], "Si": [[9.423, 1.889, 4.87], [0.893, 9.058, 6.391], [10.477, 4.562, 5.422], [7.738, 1.63, 0.924], [8.278, 6.192, 4.478], [2.225, 3.226, 6.493], [1.322, 7.451, 8.703], [9.341, 6.195, 9.412], [3.09, 6.038, 10.613], [2.508, 5.555, 4.829], [9.504, 10.258, 8.577], [8.696, 10.373, 2.858], [1.244, 10.18, 10.08], [5.618, 9.92, 7.005], [5.556, 7.381, 1.338], [7.752, 1.582, 7.249], [6.439, 8.541, 4.25], [2.612, 10.669, 2.183], [7.944, 3.486, 9.44], [5.523, 4.571, 0.474], [7.086, 8.327, 9.293], [4.724, 1.744, 0.656], [1.535, 0.836, 4.953], [3.412, 1.081, 8.491]]}}, "run_times": ["a learned potential's quench at 7 K/ps in LAMMPS, 4 melts to a run, 4 runs (400 atoms): 4,075 to 4,500 s each on 4 vCPUs (AMD EPYC).", "a learned potential's quench of 6 small cells in LAMMPS (82 atoms): 289 s on 4 vCPUs (AMD EPYC).", "r²SCAN relaxation, 6 runs (80 to 82 atoms): 19 to 47 s each on 16 vCPUs (AMD EPYC, Intel Xeon).", "r²SCAN single point, 6 runs (80 to 82 atoms): 10 to 11 s each on 16 vCPUs (AMD EPYC, Intel Xeon).", "HSE06 single point, 6 runs (80 to 82 atoms): 18 to 24 s each on 16 vCPUs (AMD EPYC)."]}